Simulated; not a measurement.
{"subject": "Segregation of H to the Σ9 (111)/(-1-15)[1-10] asymmetric tilt boundary of Cu (fcc)", "series": ["Guests at the Σ9 (111)/(-1-15)[1-10] asymmetric tilt boundary of Cu (fcc), in which the guest changes", "H at the grain boundaries of Cu (fcc), in which the boundary changes", "H at the Σ9 (111)/(-1-15)[1-10] asymmetric tilt boundary of fcc metals, in which the host changes"], "method": "Plane-wave PAW r²SCAN, at a cutoff of 510 eV, with no spin–orbit coupling, zero-point energy or entropy. The periodic cell has 216 sites and one guest for every 1.00 nm² of the boundary, 7.6 Å from its images. Its size is fixed, and its second boundary, whose atoms are held, is 13.3 Å away. The learned potential PET-MAD proposed forms at the boundary from 90 starts. r²SCAN relaxed 16 of those forms, mostly the likeliest to be lowest. The perfect crystal, in a cell of 108 sites, was searched likewise. The starts had the guest both on sites and in holes, and an atom that it replaces goes to the perfect crystal. A guest beside a vacancy wasn't tried, and a large one may lie lower there. Relaxations ran to 0.015 eV/Å, looser than the program's default, on 3 k-points with a Gaussian smearing of 0.25 eV. Each energy is a single point on 24 k-points, at a smearing of 0.15 eV, with a search for lower electronic states, extrapolated to no smearing. In those the program solves a few k-points and interpolates to the rest, which isn't its default, and the search's trials take a coarser mesh. The other cells' meshes are about as dense. The other methods are such single points on r²SCAN's lowest structures, scaled to their own volume of Cu: PBEsol (480 eV, lengths × 0.9964) and RPBE (480 eV, lengths × 1.0269). Neighbours are an element's atoms up to 1.25 times as far as its nearest. A segregation energy is a form's energy less that of the guest's lowest form in the perfect crystal, so a negative one means that the boundary binds it. Whether the guest would dissolve or precipitate isn't tested.", "known_errors": "In our tests on 14 cases in metals, twice the area moved the lowest segregation energy by 0.04 eV on average (6% of the mean size, and at most 0.20 eV), and the change in the work of separation by 0.05 eV on average (5% of the mean size, and at most 0.39 eV). Harder searches on other potentials found a form over 0.05 eV lower, in the bulk or at the boundary, in none of 40 random cases, and on the faces in 1 of 40.", "lab_check": "This sort missed its lab check, of segregation energies in metals. Differences between guests' enthalpies in one metal were off by 0.43 eV, or 139% of their measured size. The median of three of our higher-energy boundaries stood for a polycrystal. Ours is the lowest site's energy at 0 K, while a measurement is made hot, and averages over many sites.", "clean_boundary": {"method": "r²SCAN", "crystal": "fcc", "sigma": 9, "disorientation_deg": 38.94, "energy_J_m2": 0.731, "excess_volume_A": 0.14, "work_of_separation_J_m2": 2.71, "roomiest_hole_radius_A": 1.91, "roomiest_hole_radius_in_the_bulk_A": 1.79, "repeat_in_coincidence_cells": 2, "found_by": "A search of 11,649 trials on interatomic potentials, ranked by the learned PET-MAD, varied the grains' slide, the boundary's number of atoms and its repeat, at the crystal's composition. r²SCAN relaxed the lowest candidates, and this is the lowest of those that ended soundly, or the simplest that ties with it. Another form lies within 3% of its energy. A candidate whose thin grains transformed to their middles fell lower, so this form is metastable in this cell."}, "in_the_perfect_crystal": [{"form": "interstitial", "r²SCAN": {"nearest_site_of_the_clean_cell_A": 1.79, "guest_to_neighbours_A": {"Cu": [1.83, 1.83, 1.83, 1.83, 1.83, 1.83]}, "guest_Voronoi_volume_A3": 6.1, "largest_move_of_the_host_A": 0.04, "guest_Bader_charge_e": -0.28}}, {"form": "interstitial", "r²SCAN": {"nearest_site_of_the_clean_cell_A": 1.55, "guest_to_neighbours_A": {"Cu": [1.64, 1.64, 1.64, 1.64]}, "guest_Voronoi_volume_A3": 7.0, "largest_move_of_the_host_A": 0.09, "guest_Bader_charge_e": -0.3, "above_the_lowest_eV": 0.21}}], "at_the_boundary": [{"form": "interstitial, 0.1 Å from the plane", "such_places_per_nm2": 3.01, "r²SCAN": {"nearest_site_of_the_clean_cell_A": 1.59, "guest_to_neighbours_A": {"Cu": [1.72, 1.72, 1.72, 1.76]}, "guest_Voronoi_volume_A3": 7.7, "largest_move_of_the_host_A": 0.17, "guest_Bader_charge_e": -0.3, "segregation_energy_eV": -0.12}}, {"form": "interstitial, 0.5 Å from the plane", "such_places_per_nm2": 3.01, "r²SCAN": {"nearest_site_of_the_clean_cell_A": 1.62, "guest_to_neighbours_A": {"Cu": [1.72, 1.8, 1.8, 1.8, 1.81]}, "guest_Voronoi_volume_A3": 6.9, "largest_move_of_the_host_A": 0.1, "guest_Bader_charge_e": -0.28, "segregation_energy_eV": -0.12}}, {"form": "interstitial, 0.6 Å from the plane", "such_places_per_nm2": 3.01, "r²SCAN": {"nearest_site_of_the_clean_cell_A": 1.76, "guest_to_neighbours_A": {"Cu": [1.81, 1.82, 1.83, 1.83, 1.87, 2.2]}, "guest_Voronoi_volume_A3": 6.9, "largest_move_of_the_host_A": 0.11, "guest_Bader_charge_e": -0.28, "segregation_energy_eV": -0.11}}, {"form": "interstitial, 0.4 Å from the plane", "such_places_per_nm2": 3.01, "r²SCAN": {"nearest_site_of_the_clean_cell_A": 1.72, "guest_to_neighbours_A": {"Cu": [1.79, 1.79, 1.8, 1.81, 1.97, 2.07]}, "guest_Voronoi_volume_A3": 6.7, "largest_move_of_the_host_A": 0.2, "guest_Bader_charge_e": -0.28, "segregation_energy_eV": -0.09}}, {"form": "interstitial, 2.4 Å from the plane", "such_places_per_nm2": 3.01, "r²SCAN": {"nearest_site_of_the_clean_cell_A": 1.74, "guest_to_neighbours_A": {"Cu": [1.79, 1.79, 1.82, 1.82, 1.85, 2.06]}, "guest_Voronoi_volume_A3": 6.4, "largest_move_of_the_host_A": 0.11, "guest_Bader_charge_e": -0.29, "segregation_energy_eV": -0.09}}, {"form": "interstitial, 2.2 Å from the plane", "such_places_per_nm2": 3.01, "r²SCAN": {"nearest_site_of_the_clean_cell_A": 1.73, "guest_to_neighbours_A": {"Cu": [1.76, 1.81, 1.89, 1.89, 2.02, 2.02]}, "guest_Voronoi_volume_A3": 6.9, "largest_move_of_the_host_A": 0.12, "guest_Bader_charge_e": -0.27, "segregation_energy_eV": -0.08}}], "lowest_form": {"segregation_energy_eV": {"r²SCAN": -0.12, "PBEsol": -0.08, "RPBE": -0.08}, "agreement": "The methods agree on the sign. In r²SCAN, PBEsol and RPBE the boundary binds the guest. They span 0.04 eV, or 33% of the largest."}, "cohesion": {"method": "The cell is parted at the weakest cut that was found for the clean boundary (others may be as weak) by 13 Å of vacuum, with a dipole correction, and relaxed. The change in the work of separation is the guest's energy on the faces less that in its lowest form at the boundary (Rice and Wang's measure), so a positive one strengthens it and a negative one embrittles it. This is ideal brittle parting, with no plasticity, and it matters only as far as the guest gathers there. r²SCAN relaxed 9 of the potential's forms on the faces.", "lab_check": "This sort passed its lab check, of the sign of a guest's effect on cohesion in metals. Most of those measurements are loose, and the size of the change is unchecked.", "with_the_guest_in_its_lowest_form_on_or_just_under_either_face": {"form": "added, 1.0 Å beyond the outermost plane of a face", "r²SCAN": {"guest_to_neighbours_A": {"Cu": [1.73, 1.73, 1.73]}, "largest_move_of_the_host_A": 0.07, "guest_Bader_charge_e": -0.31, "change_in_work_function_eV": -0.02, "segregation_energy_eV": -0.76}, "change_in_work_of_separation_eV_per_guest": {"r²SCAN": -0.64, "PBEsol": -0.59, "RPBE": -0.56}, "at_this_coverage": {"r²SCAN": {"J_m2": -0.1, "percent_of_the_clean_work": -3.8}}, "agreement": "The methods agree on the sign. In r²SCAN, PBEsol and RPBE it lowers the work of separation of the boundary. They span 0.08 eV, or 12% of the largest."}, "with_the_guest_left_where_that_cut_finds_it": {"form": "added, 1.0 Å beyond the outermost plane of a face", "r²SCAN": {"guest_to_neighbours_A": {"Cu": [1.73, 1.73, 1.73]}, "largest_move_of_the_host_A": 0.07, "guest_Bader_charge_e": -0.3, "change_in_work_function_eV": -0.01, "segregation_energy_eV": -0.74}, "change_in_work_of_separation_eV_per_guest": {"r²SCAN": -0.62, "PBEsol": -0.58, "RPBE": -0.55}, "at_this_coverage": {"r²SCAN": {"J_m2": -0.1, "percent_of_the_clean_work": -3.7}}, "agreement": "The methods agree on the sign. In r²SCAN, PBEsol and RPBE it lowers the work of this parting, which isn't the easiest. They span 0.07 eV, or 11% of the largest."}}, "structure": {"about": "The lowest form at the boundary, relaxed in r²SCAN, in Å, from the guest outwards. The boundary is normal to z.", "cell": [[7.585, 0.0, 0.0], [0.0, 13.138, 0.0], [0.0, 6.147, 25.054]], "atoms": "H 0.00 0.00 0.00; Cu 1.30 -0.18 -1.11; Cu -1.30 -0.18 -1.11; Cu 0.00 -1.50 0.85; Cu -0.01 0.93 1.49; Cu -0.01 2.02 -1.42; Cu 0.00 -2.39 -1.42; Cu 2.53 0.89 1.39; Cu -2.55 0.89 1.38; Cu -2.54 -1.50 0.85; Cu 2.54 -1.50 0.85; Cu 1.26 2.81 0.50; Cu -1.28 2.81 0.50; Cu 1.27 -0.74 2.92; Cu -1.28 -0.74 2.92; Cu 0.00 0.51 -3.34; Cu 2.52 2.00 -1.40; Cu -2.53 2.00 -1.40; Cu 2.53 -2.37 -1.40; Cu -2.54 -2.37 -1.40; Cu 3.79 -0.15 -0.98; Cu 1.26 -1.63 -3.41; Cu -1.27 -1.63 -3.41; Cu 0.00 -4.00 0.50; Cu 1.26 -3.11 2.35; Cu -1.27 -3.11 2.35; Cu 1.26 1.60 3.61; Cu -1.28 1.60 3.61; Cu -0.01 3.36 2.49; Cu 2.53 0.51 -3.31; Cu -2.53 0.51 -3.31; Cu 1.26 2.74 -3.45; Cu -1.27 2.74 -3.45; Cu 1.26 4.28 -1.45; Cu -1.27 4.28 -1.45; Cu 3.78 2.80 0.50; Cu 2.52 -4.00 0.50; Cu -2.53 -4.00 0.50; Cu 3.79 -0.74 2.91; Cu 2.52 3.36 2.49; Cu -2.54 3.36 2.49; Cu 1.27 -4.55 -1.49; Cu -1.27 -4.55 -1.49; Cu -0.01 -2.44 4.35; Cu -0.01 -0.05 5.00; Cu -0.01 4.98 0.63; Cu 0.00 -3.83 -3.50; Cu 3.79 -1.63 -3.40; Cu 3.79 -3.12 2.36; Cu 3.78 1.60 3.60; Cu -0.01 -0.92 -5.46; Cu 2.52 -2.45 4.35; Cu -2.54 -2.44 4.35; Cu 2.52 -0.05 5.00; Cu -2.54 -0.05 5.00; Cu 2.52 4.99 0.63; Cu -2.54 4.99 0.63; Cu 1.26 1.26 -5.43; Cu -1.27 1.26 -5.43; Cu 2.53 -3.82 -3.49; Cu -2.53 -3.82 -3.49; Cu 3.79 2.74 -3.44; Cu 3.79 4.27 -1.45; Cu -0.01 -4.98 3.37; Cu 0.00 4.96 -3.48; Cu 2.52 -0.92 -5.45; Cu -2.54 -0.92 -5.45; Cu 3.79 -4.54 -1.49; Cu -0.01 2.39 5.65; Cu 1.26 4.14 4.45; Cu -1.27 4.14 4.45; Cu 1.26 -6.03 1.16; Cu -1.27 -6.03 1.16; Cu 1.26 -3.10 -5.51; Cu -1.27 -3.10 -5.51; Cu 0.00 5.76 2.93; Cu -0.01 3.47 -5.50; Cu 2.52 -4.98 3.37; Cu -2.53 -4.98 3.37; Cu 2.52 4.96 -3.48; Cu -2.53 4.96 -3.48; Cu 2.52 2.38 5.65; Cu -2.54 2.38 5.65; Cu 3.78 1.25 -5.42; Cu 1.25 -1.72 6.39; Cu -1.27 -1.72 6.39; Cu 0.00 -6.65 -1.28; Cu 2.53 5.76 2.93; Cu -2.53 5.76 2.93; Cu 2.52 3.47 -5.50; Cu -2.54 3.47 -5.50; Cu 1.25 -4.23 5.51; Cu -1.28 -4.23 5.51; Cu 1.26 -6.03 -3.46; Cu -1.27 -6.03 -3.46; Cu 3.78 4.14 4.45; Cu 1.25 0.71 7.04; Cu -1.28 0.71 7.04; Cu 3.79 -6.02 1.16; Cu -2.53 -6.65 -1.28; Cu 2.53 -6.65 -1.28; Cu 3.78 -3.10 -5.51; Cu 1.26 -0.19 -7.52; Cu -1.27 -0.19 -7.52; Cu 3.78 -1.72 6.40; Cu -0.01 -5.30 -5.54; Cu -0.01 1.99 -7.51; Cu -0.01 -2.38 -7.53; Cu 3.78 -4.23 5.52; Cu 3.79 -6.03 -3.46; Cu 3.78 0.71 7.05; Cu 2.52 -5.30 -5.53; Cu -2.54 -5.30 -5.53; Cu -0.01 4.88 6.49; Cu 2.52 1.99 -7.51; Cu -2.54 1.99 -7.51; Cu 2.52 -2.38 -7.53; Cu -2.54 -2.38 -7.53; Cu 1.26 6.54 4.97; Cu -1.27 6.54 4.97; Cu -0.01 -3.49 7.56; Cu 1.25 3.11 7.69; Cu -1.28 3.11 7.69; Cu 3.78 -0.19 -7.52; Cu 2.52 4.88 6.49; Cu -0.01 -0.93 8.46; Cu -2.54 4.88 6.49; Cu 2.51 -3.49 7.56; Cu -2.54 -3.49 7.56; Cu 1.25 4.19 -7.57; Cu -1.27 4.19 -7.57; Cu 2.52 -0.93 8.46; Cu -2.54 -0.93 8.46; Cu 1.25 -4.57 -7.60; Cu -1.28 -4.57 -7.60; Cu 3.78 6.54 4.96; Cu 3.78 3.11 7.69; Cu -0.02 1.40 9.13; Cu 1.26 -7.47 -5.55; Cu -1.27 -7.47 -5.55; Cu 3.78 4.19 -7.57; Cu 2.51 1.40 9.13; Cu -2.55 1.40 9.13; Cu -0.01 0.55 -9.59; Cu 3.78 -4.57 -7.60; Cu 1.25 -1.66 -9.55; Cu -1.28 -1.66 -9.55; Cu 2.52 0.55 -9.59; Cu -2.54 0.55 -9.59; Cu 1.25 -2.71 9.52; Cu -1.28 -2.71 9.52; Cu 1.25 2.70 -9.58; Cu -1.28 2.70 -9.58; Cu 3.78 -7.47 -5.55; Cu -0.01 7.25 7.04; Cu -0.01 -6.73 -7.64; Cu -0.02 -3.85 -9.64; Cu -0.02 3.79 9.67; Cu 1.25 5.64 8.63; Cu -1.28 5.64 8.63; Cu 3.78 -1.66 -9.54; Cu 2.51 7.25 7.04; Cu -2.54 7.25 7.04; Cu 2.52 -6.73 -7.64; Cu -2.54 -6.73 -7.64; Cu 3.78 -2.71 9.52; Cu 3.78 2.70 -9.58; Cu 2.51 -3.85 -9.64; Cu 2.51 3.79 9.67; Cu -2.54 -3.85 -9.64; Cu -2.55 3.79 9.67; Cu 1.25 -0.21 10.68; Cu -1.28 -0.21 10.68; Cu 3.78 5.64 8.63; Cu 3.77 -0.21 10.68; Cu 1.25 2.18 11.17; Cu -1.28 2.18 11.17; Cu 1.25 -5.98 -9.76; Cu -1.28 -5.98 -9.76; Cu -0.02 -0.95 -11.55; Cu -0.02 -2.15 11.49; Cu 2.51 -0.95 -11.55; Cu -2.55 -0.95 -11.55; Cu 1.25 1.16 -11.77; Cu -1.28 1.16 -11.77; Cu 2.51 -2.15 11.49; Cu -2.55 -2.15 11.49; Cu 3.77 2.18 11.17; Cu 3.78 -5.98 -9.76; Cu -0.02 3.38 -11.60; Cu 1.25 -3.13 -11.64; Cu -1.28 -3.13 -11.64; Cu 1.24 8.03 9.07; Cu -1.29 8.03 9.07; Cu 2.51 3.38 -11.60; Cu -2.55 3.38 -11.60; Cu 3.77 1.16 -11.77; Cu 1.25 4.67 11.51; Cu -1.28 4.67 11.51; Cu 3.77 -3.13 -11.64; Cu -0.01 -8.22 -9.62; Cu 3.77 8.03 9.07; Cu -0.02 6.69 10.85; Cu 2.51 -8.22 -9.62; Cu -2.54 -8.22 -9.62; Cu 3.77 4.67 11.51; Cu 2.51 6.69 10.85; Cu -2.55 6.69 10.85; Cu -0.02 -5.33 -12.07; Cu 2.51 -5.33 -12.07; Cu -2.55 -5.33 -12.07; Cu 1.25 -7.48 -11.66; Cu -1.28 -7.48 -11.66; Cu 3.77 -7.48 -11.66; Cu 1.25 8.81 11.38; Cu -1.28 8.81 11.38; Cu 3.77 8.81 11.38"}, "run_times": ["relaxations with the learned potential PET-MAD, which propose the guest's sites, 4 runs (108 to 216 atoms): 102 to 588 s each on 16 vCPUs (AMD EPYC, Intel Xeon).", "r²SCAN relaxation, 4 runs (108 to 109 atoms): 88 to 108 s each on 8 vCPUs (AMD EPYC).", "r²SCAN single point, with a search for lower electronic states, in the DFT code, 2 runs (108 to 216 atoms): 36 to 105 s each on one H200.", "r²SCAN single point, with a search for lower electronic states, in the DFT code, 2 runs (109 atoms): 390 to 593 s each on 16 vCPUs (AMD EPYC, Intel Xeon).", "PBEsol stresses of the perfect crystal, for its lattice, in the DFT code (1 atoms): 4 s on 16 vCPUs (AMD EPYC).", "PBEsol single point, with a search for lower electronic states, in the DFT code, 2 runs (108 to 109 atoms): 22 s each on one H200.", "RPBE stresses of the perfect crystal, for its lattice, in the DFT code (1 atoms): 5 s on 16 vCPUs (AMD EPYC).", "RPBE single point, with a search for lower electronic states, in the DFT code (109 atoms): 28 s on one H200.", "RPBE single point, with a search for lower electronic states, in the DFT code, 6 runs (108 to 217 atoms): 30 to 48 s each on one H100.", "r²SCAN relaxation, 11 runs (216 to 217 atoms): 123 to 548 s each on 16 vCPUs (AMD EPYC, Intel Xeon).", "r²SCAN relaxation, 17 runs (216 to 217 atoms): 12 to 22 s each on one H100.", "r²SCAN single point, with a search for lower electronic states, in the DFT code (216 atoms): 610 s on 32 vCPUs (AMD EPYC).", "r²SCAN single point, with a search for lower electronic states, in the DFT code, 8 runs (217 atoms): 78 to 107 s each on one H100.", "PBEsol single point, with a search for lower electronic states, in the DFT code, 5 runs (216 to 217 atoms): 33 to 50 s each on one H100.", "r²SCAN relaxation (216 atoms): 21 s on one H200."]}